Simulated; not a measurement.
{"formula": "SrInP", "space_group": "Pnma", "property": "orbital make-up of the electronic states", "method": {"name": "r²SCAN+rVV10, with Löwdin's projections of the states", "program": "our DFT code", "known_error": "In our tests on 61 crystals, our DFT code and VASP agreed within 0.05 eV on a centre and 1 point on a share nine times in ten, but another choice of orbitals often changes a share by 10 to 60% of itself, and typically moves a centre by 0.1 eV, or by 0.3 for an early metal's d and 0.7 for a metal's p."}, "notes": ["Our DFT code projects the states on free atoms' orbitals, made orthogonal by Löwdin's method, and our own script averages over energy, so counts and shares are approximate.", "A shell's centre is the mean energy of the middle 80% of its filled states, over all its element's atoms, and its marks are the means around their 10% and 90% points. Its count includes its share of the bonds, so a formally empty shell has one too.", "Energies are from the Fermi level, and states are counted down to −17 eV. A shell may have gaps between its marks, so its centre is a mean and needn't be a level. Weight in a distant band can pull a mark far out, and the centre too.", "Densities of states are of both spins, and are converged to about 5%, except beside narrow peaks and in dips. Those at the Fermi level are averaged over about 0.1 eV, so beside a steep edge they take in its tail.", "The rest of the states lies in shells that aren't named, such as most elements' outer s, or in no orbital, as between the atoms. Most metals' empty p shells aren't projected on, so their neighbours' counts and shares take in part of that weight.", "The empty d shell of Sr is projected on for the shares, and not for the counts.", "The d shell of Sr is wide enough to take in part of the neighbours' states, so its weight at the Fermi level can be too high.", "These states are calculated without spin–orbit coupling, which would split In 5p."], "values": {"filled_shells": {"In 5s": {"electrons_per_atom": 1.1, "centre_eV": -6.97, "lower_mark_eV": -11.1, "upper_mark_eV": -3.1}, "In 5p": {"electrons_per_atom": 2.2, "centre_eV": null, "lower_mark_eV": null, "upper_mark_eV": -1.6}, "P 3p": {"electrons_per_atom": 4.4, "centre_eV": -3.04, "lower_mark_eV": -5.4, "upper_mark_eV": -1.9}}, "states_at_the_fermi_level_per_eV_per_atom": 0.079, "mean_states_per_eV_per_atom_in_ranges_from_the_fermi_level": {"−1.5 to 0 eV": 0.098, "−0.3 to 0 eV": 0.068, "0 to 0.3 eV": 0.16, "0 to 1.5 eV": 0.48}, "shares_at_the_fermi_level_percent": {"In 5p": 39, "Sr 4d": 25, "P 3p": 15, "In 5s": 6, "the rest": 15}, "states_at_the_fermi_level_per_eV_per_atom_of_its_element": {"Sr 4d": 0.06, "In 5s": 0.014, "In 5p": 0.093, "P 3p": 0.035}}, "structure": {"cell": {"a": 7.426, "b": 4.793, "c": 9.206}, "sites": [["Sr", "4c", 0.1308, 0.25, 0.1613], ["In", "4c", 0.4887, 0.25, 0.9203], ["P", "4c", 0.1492, 0.25, 0.8276]], "relaxed_in": "r²SCAN+rVV10", "starting_structure": "a guess, made by putting other elements into a known structure and scaling its cell"}, "ground_state": {"method": "r²SCAN+rVV10", "program": "our DFT code", "energy_above_hull_meV_per_atom": 20, "magnetic_order": "none"}, "notes_on_the_results": {"notes": ["Part of In 5p lies far down, among the s bands, which pull its lower mark down to −10.0 eV, and can pull its centre too, which comes out at −4.27 eV, so neither is given as a value.", "Within 1.5 eV of the Fermi level the density of states, per eV and atom and averaged over about 0.1 eV, is highest (0.72) at +0.70 eV. Within 1.5 eV of the Fermi level it is lowest (0.051) at −0.05 eV."]}, "run_times": {"this_property": ["Our DFT code, r²SCAN+rVV10 single point with density of states, 2 runs (12 atoms, 160 k-points, 882-point k-mesh for the density of states): 27 to 58 s each on 16 vCPUs.", "Of these, the runs added for the analysis of the shells (methods run: r²SCAN+rVV10) used 15 vCPU-minutes.", "Of these, the runs added for the analysis of the Fermi level (methods run: r²SCAN+rVV10) used 7.2 vCPU-minutes.", "A calculation may also rest on runs that weren't added for it."]}}